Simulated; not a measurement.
{"film": "amorphous In–Ga–Zn oxide (In:Ga:Zn = 3:1:2)", "defect": "one H in an oxygen vacancy", "series": "Single H atoms in oxygen vacancies in amorphous In–Ga–Zn oxide (In:Ga:Zn = 3:1:2), from site to site", "method": "Plane-wave PAW DFT in our DFT code, at the one k-point (¼, ¼, ¼) and at the film's own fixed lattice. r²SCAN found the structures, with the middle of a smooth cutoff at 330 eV in the searches and then at 540 eV. HSE06, DD-PBE0 and HISS are single points at those structures, at 510 eV. DD-PBE0 has 1/ε∞ = 0.26 of exact exchange, by the film's calculated ε∞, and HISS is a double range-separated hybrid. An even number of electrons was relaxed without spin, and then tested for a lower magnetic state in r²SCAN, but in the hybrids only at saddles with a narrow gap. \"HSE06, relaxed\" is no single point, but has each structure converged again in HSE06. At each charge DFT relaxed starting structures about the site, and for a full shell that stayed there a learned potential proposed more. The lowest form at the site was taken, which needn't be the lowest in the cell. Where hops were searched, it then settled, step by step, into any lower minimum that it reaches with its electrons kept, either over less than 0.2 eV or, if that minimum is no hop away, by a way no higher than its lowest hop. Values are for the settled form unless they say otherwise. Only forms with the H on metal were searched, and a hydroxyl beside trapped electrons may lie lower. Further electrons count as the defect's if a metal within 4.2 Å of the H has a good share of them, so their trap may be a new bond beside it. Some starts at −1 moved metals or an O by 1 to 3 Å to make room for one, and how fast such a form arises is unknown. The learned potential followed up only the first round of those starts, and only where that gave a new or lower form. A hop moves an O or H by over 1.5 Å to another site, or changes what an H is bonded to. It keeps any trapped electrons at every minimum and saddle on its way, and in r²SCAN has a barrier back of at least 0.15 eV. Its barrier is r²SCAN's highest saddle over the start, with no zero-point energy or correction for images. Where it has several, those within 0.1 eV of that one were tested too, and some lower ones, as where its prefactor is large. Its rate adds the waiting time over any of them that lengthens the wait by a quarter or more in some method. An untested one may still be the slowest. A rate is along that one way, and counts no time in any minimum but the start. A hop's end may fall further. A single hop may be undone, so these aren't the activation energies of diffusion. Climbing-image nudged elastic bands (NEBs) ran towards the likeliest neighbouring minima. A saddle was sought at each hump, and any that converged was relaxed down both sides, until saddles, or NEBs with no hump, joined the two ends, or a few rounds had run. The lowest hops found are given, with each sort of end in turn. Rates are from harmonic transition-state theory with quantum modes and no thermal expansion, times Skodje and Truhlar's tunnelling factor for a parabolic barrier. A prefactor is one saddle's rate divided by exp(−barrier/kT), so it includes the zero-point energy, which the barrier leaves out. Every method's rate has r²SCAN's prefactor, in which any other mode within 15 cm⁻¹ of zero counts as 15. The modes are the whole cell's, at the lower cutoff. Structures and charges are r²SCAN's. In, Ga and Zn count as bonded to O within 2.65, 2.35 and 2.5 Å, and to H within 2.45, 2.2 and 2.25. A bond to O is broken or made if it passes that by 0.15 Å on both sides. Coordinates are in Å from the O, the vacant site, the H or the middle of two H.", "film's_making": "The film is modelled by 7 cubic, periodic and stoichiometric cells of 168 atoms, with no surface and no hydrogen of their own. A learned potential cooled each from a melt, at 10 K/ps from 1,900 to 700 K, at no pressure. 1 more of this film's cells was dropped for beginning to crystallise. r²SCAN relaxed the cells to zero pressure, though a cube keeps a shear stress of about 1 GPa, and aged them: it put a vacancy (neutral, and +2) or a proton at each O, or a hydride beside each metal atom, relaxed, undid that and relaxed again, and kept any form that was over 0.04 eV lower with no O–O or metal–metal bond. A wider search can still find lower ones. A sputtered or ALD film isn't made so, and its structure may differ.", "known_errors": "At 34 sites r²SCAN's search was repeated with twice the effort and another seed. Of their 50 lowest barriers, 37 stayed within 0.05 eV. The rest moved by a median of 24%, and three several-fold, mostly as the defect began in another form. At the full cutoff and with opposite finite differences, 12 hops' r²SCAN prefactors moved by 0.08 of a decade (root mean square; 20%), but the harmonic approximation itself wasn't tested. Converged again in cells eight times as large, in r²SCAN at the lower cutoff, 61 barriers moved by 0.10 eV (root mean square; 12% of their mean), and most where the defect rearranges the film widely. Nine more had saddles whose filled level lay over r²SCAN's conduction edge or within 0.3 eV of it, and at least four of those ionised. Even with their electrons kept at the defect, the nine fell by 25% on average (17% in HSE06 at those structures), and two by over 75%. At the same structures, 31 r²SCAN barriers differed in VASP by 0.05 eV (root mean square; 6%). Against the RPA at the same structures, 36 barriers of defects with H were on average 12% lower in r²SCAN, and 7 to 8% in HSE06 and DD-PBE0, while HISS's scattered by 12%. For 24 of bare vacancies, the root mean square difference was 5% in HSE06 and DD-PBE0, 10% in r²SCAN and 14% in HISS.", "lab_check": "We found no measured barrier or rate that is known to be this defect's, so these values are unchecked. Models of films' anneals and transistors' drift that were built on like calculations have missed their tests against measurements.", "cell": {"atoms": "In36 Ga12 Zn24 O96", "side_Å": 12.89, "film's_density_g/cm³": 6.19}, "site": "cell 7, site 112 (In3Ga), an O that was chosen at random, apart from its cell's others", "charges": [{"charge": "+1", "start": {"vacant_O_site_in_the_perfect_film": {"its_metals_(and_how_many_O_each_has)": "Ga at 1.89 Å (5 O), In at 2.14 Å (6 O), In at 2.21 Å (6 O), In at 2.37 Å (5 O)", "Bader_charge_e": -1.31, "electron's_potential_energy_over_the_mean_at_O_eV": 0.18}, "hydrogen_is": "H on metal", "hydrogen": [{"nearest_O_Å": 2.442, "its_metals": "Ga at 1.71 Å (4 O), In at 1.97 Å (5 O)", "Bader_charge_e": -0.47}]}, "search": "36 relaxations at neighbouring places, 16 NEBs and 22 saddles", "ionising": "It can give electrons to the conduction band, as it becomes a hydroxyl. In r²SCAN the lowest such way found has its top 0.95 eV over the start. That is only an upper bound, and has no rate, since the band lies well over its true edge at this k-point. That way is lower than any hop that was found at this charge, so in r²SCAN it would probably ionise first.", "hops": [{"hop": "from H on metal to a hydroxyl", "saddles_on_the_way": 1, "H_moves_Å": [2.95], "film's_change": {"furthest_move": "O by 0.61 Å", "move_over_0.5_Å": "1 O", "bonds_broken": "1 Ga–O"}, "saddle": {"its_unstable_mode_moves_most": "H", "hydrogen": [{"nearest_O_Å": 1.416, "next_O_Å": 2.61, "between_those_O_Å": 3.2, "nearest_O's_metals": "Ga at 2.01 Å (5 O), Zn at 2.09 Å (4 O), In at 2.12 Å (5 O)", "its_metals": "Ga at 1.69 Å (3 O), In at 2.29 Å (5 O), In at 2.35 Å (5 O)", "Bader_charge_e": -0.09}], "atoms_within_3.5_Å_of_the_moving_H_xyz": "H 0.00 0.00 0.00; O 0.71 -1.11 -0.51; Ga -0.16 0.13 1.68; In -1.80 1.41 -0.09; In 2.24 0.36 -0.59; Zn 0.01 -0.51 -2.39; O -1.50 0.63 -2.05; O -1.92 -0.47 1.71; O 0.77 -1.15 2.62; Ga -0.09 -2.95 -0.71; O 1.84 2.28 -1.28; O 2.77 0.71 1.56; O -0.96 -3.00 0.98; O 0.01 1.46 3.00; O 1.81 0.03 -2.82; O -0.91 -2.25 -2.33", "imaginary_wavenumber_cm⁻¹": 1223}, "end": {"hydrogen_is": "a hydroxyl", "hydrogen": [{"nearest_O_Å": 0.986, "next_O_Å": 1.79, "between_those_O_Å": 2.75, "nearest_O's_metals": "Ga at 2.04 Å (5 O), In at 2.19 Å (5 O)", "Bader_charge_e": 0.59}], "trapped_electrons": {"of_the_highest_filled_level": "Ga with 3 O has 23% (and gains 0.78 e), In with 5 O has 11% (and gains 0.32 e)", "closest_of_those_metals": "Ga–In at 2.60 Å, against 2.91 in the perfect film"}}, "end_over_the_start_eV": {"r²SCAN": 0.3, "HSE06": 0.27, "DD-PBE0": 0.28, "HISS": 0.41, "HSE06, relaxed": 0.26}, "barrier_eV": {"r²SCAN": 1.39, "HSE06": 1.42, "DD-PBE0": 1.44, "HISS": 1.57, "HSE06, relaxed": 1.42}, "barrier's_range_across_methods": {"eV": 0.18, "percent_of_their_mean": 12}, "zero-point_change_eV": -0.06, "rates": {"100 °C": {"prefactor_THz": 180.0, "log10_of_the_rate_per_second": {"r²SCAN": -4.6, "HSE06": -5.0, "DD-PBE0": -5.2, "HISS": -7.0, "HSE06, relaxed": -5.0}, "range_in_decades": 2.4, "H's_rate_over_D's": 3.3}, "250 °C": {"prefactor_THz": 72.0, "log10_of_the_rate_per_second": {"r²SCAN": 0.4, "HSE06": 0.2, "DD-PBE0": 0.0, "HISS": -1.3, "HSE06, relaxed": 0.1}, "range_in_decades": 1.7, "H's_rate_over_D's": 2.0}, "400 °C": {"prefactor_THz": 53.0, "log10_of_the_rate_per_second": {"r²SCAN": 3.3, "HSE06": 3.1, "DD-PBE0": 3.0, "HISS": 1.9, "HSE06, relaxed": 3.1}, "range_in_decades": 1.3, "H's_rate_over_D's": 1.7}}}, {"hop": "H moves among the metals", "saddles_on_the_way": 1, "H_moves_Å": [3.41], "film's_change": {"furthest_move": "O by 1.08 Å", "move_over_0.5_Å": "6 O, 2 In and 3 Zn", "bonds_broken": "3 In–O, 1 Ga–O and 2 Zn–O", "bonds_made": "3 In–O and 2 Zn–O"}, "saddle": {"its_unstable_mode_moves_most": "H", "hydrogen": [{"nearest_O_Å": 1.947, "its_metals": "In at 1.71 Å (5 O)", "Bader_charge_e": -0.24}], "atoms_within_3.5_Å_of_the_moving_H_xyz": "H 0.00 0.00 0.00; In -0.42 -1.44 0.82; O 0.79 1.77 0.21; Zn -2.42 0.34 -0.45; O 0.20 -2.09 -1.43; O -0.50 0.31 2.56; O -1.41 0.53 -2.18; In 0.39 2.06 -1.86; Zn 0.03 2.08 1.99; O -2.56 -1.05 0.88; Ga -0.88 -1.21 -2.60; In 2.82 1.71 0.38; O 2.43 -2.16 0.69; O 1.69 0.61 -2.80", "imaginary_wavenumber_cm⁻¹": 236}, "end": {"hydrogen_is": "H on metal", "hydrogen": [{"nearest_O_Å": 2.185, "its_metals": "Zn at 1.63 Å (4 O), In at 1.85 Å (5 O)", "Bader_charge_e": -0.36}]}, "end_over_the_start_eV": {"r²SCAN": 1.36, "HSE06": 1.29, "DD-PBE0": 1.28, "HISS": 1.25, "HSE06, relaxed": 1.28}, "barrier_eV": {"r²SCAN": 1.59, "HSE06": 1.45, "DD-PBE0": 1.44, "HISS": 1.34, "HSE06, relaxed": 1.44}, "barrier's_range_across_methods": {"eV": 0.25, "percent_of_their_mean": 17}, "zero-point_change_eV": 0.05, "rates": {"100 °C": {"prefactor_THz": 0.76, "log10_of_the_rate_per_second": {"r²SCAN": -9.6, "HSE06": -7.6, "DD-PBE0": -7.6, "HISS": -6.2, "HSE06, relaxed": -7.6}, "range_in_decades": 3.4, "H's_rate_over_D's": 1.5}, "250 °C": {"prefactor_THz": 1.0, "log10_of_the_rate_per_second": {"r²SCAN": -3.3, "HSE06": -1.9, "DD-PBE0": -1.9, "HISS": -0.9, "HSE06, relaxed": -1.9}, "range_in_decades": 2.4, "H's_rate_over_D's": 1.3}, "400 °C": {"prefactor_THz": 1.1, "log10_of_the_rate_per_second": {"r²SCAN": 0.1, "HSE06": 1.2, "DD-PBE0": 1.3, "HISS": 2.0, "HSE06, relaxed": 1.3}, "range_in_decades": 1.9, "H's_rate_over_D's": 1.3}}}, {"hop": "from H on metal to a hydroxyl", "saddles_on_the_way": 1, "H_moves_Å": [3.03], "film's_change": {"furthest_move": "O by 0.63 Å", "move_over_0.5_Å": "2 O", "bonds_broken": "2 In–O and 2 Zn–O", "bonds_made": "2 In–O and 1 Zn–O"}, "saddle": {"its_unstable_mode_moves_most": "H", "hydrogen": [{"nearest_O_Å": 1.437, "next_O_Å": 2.68, "between_those_O_Å": 2.89, "nearest_O's_metals": "Ga at 1.89 Å (4 O), Ga at 1.97 Å (5 O), In at 2.10 Å (6 O)", "its_metals": "In at 1.77 Å (4 O), Ga at 1.81 Å (4 O)", "Bader_charge_e": -0.07}], "atoms_within_3.5_Å_of_the_moving_H_xyz": "H 0.00 0.00 0.00; O -0.09 -1.03 1.00; In -0.14 1.43 -1.04; Ga 1.65 -0.39 0.63; O -1.58 -1.64 -1.40; Ga -1.03 -2.50 0.11; O 2.28 -1.08 -1.04; O -2.28 1.18 -0.93; O -0.67 2.52 0.85; O 1.66 1.10 1.90; O 0.18 0.56 -2.99; In -1.14 -1.08 2.81; Zn -2.50 1.85 0.99; Zn -3.11 -0.56 -1.26; O 0.73 -3.37 0.17; O 2.57 -1.49 1.79; Zn 1.65 -0.63 -3.02", "imaginary_wavenumber_cm⁻¹": 852}, "end": {"hydrogen_is": "a hydroxyl", "hydrogen": [{"nearest_O_Å": 0.971, "next_O_Å": 2.32, "between_those_O_Å": 2.91, "nearest_O's_metals": "Ga at 1.97 Å (4 O), Ga at 2.17 Å (5 O), In at 2.21 Å (6 O)", "Bader_charge_e": 0.57}], "trapped_electrons": {"of_the_highest_filled_level": "In with 4 O has 17% (and gains 0.53 e), Ga with 4 O has 16% (and gains 0.50 e)", "closest_of_those_metals": "In–Ga at 2.66 Å, against 2.91 in the perfect film"}}, "end_over_the_start_eV": {"r²SCAN": 0.37, "HSE06": 0.31, "DD-PBE0": 0.33, "HISS": 0.5, "HSE06, relaxed": 0.29}, "barrier_eV": {"r²SCAN": 1.85, "HSE06": 1.84, "DD-PBE0": 1.87, "HISS": 2.02, "HSE06, relaxed": 1.83}, "barrier's_range_across_methods": {"eV": 0.19, "percent_of_their_mean": 10}, "zero-point_change_eV": -0.04, "rates": {"100 °C": {"prefactor_THz": 19.0, "log10_of_the_rate_per_second": {"r²SCAN": -11.8, "HSE06": -11.6, "DD-PBE0": -12.0, "HISS": -14.0, "HSE06, relaxed": -11.4}, "range_in_decades": 2.6, "H's_rate_over_D's": 2.1}, "250 °C": {"prefactor_THz": 12.0, "log10_of_the_rate_per_second": {"r²SCAN": -4.8, "HSE06": -4.7, "DD-PBE0": -4.9, "HISS": -6.4, "HSE06, relaxed": -4.5}, "range_in_decades": 1.8, "H's_rate_over_D's": 1.7}, "400 °C": {"prefactor_THz": 10.0, "log10_of_the_rate_per_second": {"r²SCAN": -0.9, "HSE06": -0.8, "DD-PBE0": -1.0, "HISS": -2.1, "HSE06, relaxed": -0.7}, "range_in_decades": 1.4, "H's_rate_over_D's": 1.5}}}]}], "note_on_the_runs": "A run of rough relaxations has up to four, with the time of all and the steps of the longest.", "run_times": ["rough r²SCAN relaxations of a search, in our DFT code, 9 runs (168 atoms): 413 to 676 s each on 8 vCPUs (AMD EPYC).", "rough r²SCAN bands, with their saddles and descents, in our DFT code, 16 runs (168 atoms): 524 to 2,189 s each on 8 vCPUs (AMD EPYC).", "r²SCAN saddle search and single point, in our DFT code, 4 runs (168 atoms): 280 to 320 s each on 8 vCPUs (AMD EPYC).", "single points in HSE06, DD-PBE0, HISS, with the search for lower states, in our DFT code, 6 runs (168 atoms): 40 to 121 s each on one H200.", "HSE06 saddle search and single point, in our DFT code, 3 runs (168 atoms): 32 to 39 s each on one H200.", "r²SCAN relaxation and single point, in our DFT code, 3 runs (168 atoms): 221 to 310 s each on 8 vCPUs (AMD EPYC).", "HSE06 relaxation and single point, in our DFT code, 3 runs (168 atoms): 25 to 36 s each on one H200.", "the whole cell's rough r²SCAN force constants, by finite differences, in our DFT code, 4 runs (168 atoms): 175 to 239 s each on one H200."]}